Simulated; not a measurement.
{"formula": "Fr3(B12H12)Br", "space_group": "R-3m", "property": "effective masses", "method": {"name": "r²SCAN without spin–orbit coupling or phonons, as the bare bands' conductivity masses, averaged over each edge's carriers at 300 K", "program": "The DFT code and BoltzTraP2 26.3.1", "known_error": "In our tests against HSE06 with spin–orbit coupling, r²SCAN's mean masses were 8% off for the electrons of 12 semiconductors and 13% off for the holes of nine, which were mostly too light."}, "notes": ["A carrier's mass is the harmonic mean over directions.", "The distance to the next band is the least at one k-point, among the states within 0.1 eV of the edge.", "Spin–orbit coupling on its heavy atoms can change the masses markedly.", "Coordinates of k are in the reciprocal axes of the conventional cell.", "The remaining notes are on the crystal's structure and ground state.", "Nearly all the compounds of Fr from which the hull is built are copies of like elements' compounds, so a missing competing phase is likelier than usual.", "The gap in r²SCAN is typically 20 to 30% too narrow, by our tests.", "With spin–orbit coupling a gap in r²SCAN is usually too narrow, so it needn't be nearer the real one than the gap without."], "values": {"electron_mass_mₑ": 0.4, "electron_masses_by_direction_mₑ": {"in the ab plane": 0.38, "along c": 0.44}, "electron_density_of_states_mass_mₑ": 0.4, "effective_density_of_conduction_states_at_300_K_per_cm3": 6.2e+18, "conduction_bottom_at": "Γ", "distance_to_the_next_conduction_band_eV": 0.75, "hole_mass_mₑ": 2.0, "hole_masses_by_direction_mₑ": {"in the ab plane": 1.9, "along c": 2.1}, "hole_density_of_states_mass_mₑ": 13, "effective_density_of_valence_states_at_300_K_per_cm3": 1.2e+21, "valence_top_at": "zone-boundary point k = (0.5, 0, 0.5)", "distance_to_the_next_valence_band_eV": 0.0}, "structure": {"cell": {"a": 10.648, "c": 12.07}, "sites": [["Fr", "9d", 0.5, 0, 0.5], ["B", "18h", 0.0556, 0.9444, 0.3887], ["B", "18h", 0.0899, 0.9101, 0.5264], ["H", "18h", 0.0954, 0.9046, 0.3105], ["H", "18h", 0.1538, 0.8462, 0.5458], ["Br", "3a", 0, 0, 0]], "relaxed_in": "r²SCAN", "starting_structure": "a guess, made by putting other elements into another crystal's structure, with its cell estimated from like compounds, by learned potentials and a fit to DFT's volumes"}, "ground_state": {"method": "r²SCAN", "program": "dft", "energy_above_hull_meV_per_atom": 0, "magnetic_order": "none"}, "notes_on_the_results": {"notes": ["The valence band comes within 0.02 eV of its top at Γ too."]}, "run_times": {"this_property": ["r²SCAN single point with band energies, 6 runs (28 atoms, 3×3×3 k-mesh): from 7 s (bands at 23 k-points) to 66 s (bands at 320 k-points) on 16 vCPUs (Intel Xeon), summing to 4.4 min.", "BoltzTraP2, band interpolation and Boltzmann transport (28 atoms, 4 bands, 642 irreducible k-points): 10 s on 4 vCPUs (AMD EPYC).", "Together these used 71 vCPU-minutes."]}}